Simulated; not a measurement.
{"formula": "Ga2Al2Sb2O9", "space_group": "Pbam", "property": "elastic stiffness", "method": {"name": "r²SCAN, from the stresses under strains of about 1% with the atoms relaxed, at 0 K", "program": "dft", "known_error": "In our tests of r²SCAN on semiconductors and insulators without moments, the bulk modulus was typically 6% from the measured one (167 crystals), and the shear modulus 4%, mostly too high (57)."}, "notes": ["The constants are the independent ones, in Voigt's notation, with x along a and y in the plane of a and b.", "The first three moduli are a polycrystal's, as Hill's means of Reuss's and Voigt's bounds, and they give the sound speeds and the Debye temperature. The hydrostatic bulk modulus is a single crystal's, in the limit of zero pressure. The minimum conductivity is Cahill's estimate of what vibrations alone would carry in the same solid fully disordered, at high temperature, and isn't the crystal's.", "An elastically stable crystal can still have unstable vibrations.", "The values leave out spin–orbit coupling.", "The remaining notes are on the crystal's structure and ground state.", "The gap in r²SCAN is typically 20 to 30% too narrow, by our tests."], "structure": {"cell": {"a": 7.917, "b": 8.019, "c": 5.738}, "sites": [["Ga", "4g", 0.155, 0.3372, 0], ["Al", "4e", 0, 0, 0.2419], ["Sb", "4h", 0.1801, 0.6673, 0.5], ["O", "2c", 0, 0.5, 0], ["O", "4g", 0.1234, 0.904, 0], ["O", "4h", 0.1365, 0.919, 0.5], ["O", "8i", 0.1399, 0.1956, 0.2581]], "relaxed_in": "r²SCAN", "starting_structure": "a guess, made by putting other elements into another crystal's structure, and relaxing or resizing it with learned potentials"}, "values": {"bulk_modulus_GPa": 120, "shear_modulus_GPa": 69.7, "young_modulus_GPa": 175, "poisson_ratio": 0.26, "elastically_stable": true, "elastic_constants_GPa": {"C11": 180, "C12": 91.8, "C13": 66.0, "C22": 179, "C23": 77.8, "C33": 253, "C44": 83.8, "C55": 61.8, "C66": 90.0}, "density_g_per_cm3": 5.3, "hydrostatic_bulk_modulus_GPa": 119, "bulk_modulus_bounds_GPa": [119, 120], "shear_modulus_bounds_GPa": [67.1, 72.2], "universal_anisotropy_index": 0.39, "bulk_over_shear_modulus": 1.72, "young_moduli_along_x_y_z_GPa": [130, 124, 214], "linear_compressibilities_along_x_y_z_per_TPa": [3.23, 2.97, 2.2], "longitudinal_sound_speed_km_per_s": 6.34, "transverse_sound_speed_km_per_s": 3.63, "mean_sound_speed_km_per_s": 4.03, "debye_temperature_K": 522, "minimum_lattice_thermal_conductivity_W_per_m_K": 1.4}, "ground_state": {"method": "r²SCAN", "program": "dft", "energy_above_hull_meV_per_atom": 0, "magnetic_order": "none"}, "run_times": {"this_property": ["r²SCAN relaxation in a fixed cell for the elastic constants, 7 runs (30 atoms, 48 k-points): from 11 s (3 steps) to 28 s (6 steps) on 16 vCPUs (AMD EPYC), summing to 2.7 min."]}}